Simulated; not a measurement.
{"what_changes": "the co-reactant", "about": "These values are gathered from the members' own records, and the series may have further members that aren't given here. A pair of members is compared in the methods that have both. The methods disagree on it if two put it in opposite orders, each by more than any stated margin, and it's otherwise too close to tell if one is within that margin. Signs are counted likewise. A percentage is null where the mean size is within the margin. Agreement between methods doesn't show that they're right.", "quantities": [{"quantity": "the lowest temperature at which the film grows, limited or not, in K", "methods_and_checks": ["Our own mean-field simulations of thermal ALD on one face of the film, every 25 °C from 50 to 650 °C, with rate constants from plane-wave DFT: rev-vdW-DF2's structures and vibrations, and each functional's single points. The model has only the film's own surface and buries free carbon only where a quantity says so, so it can miss the decomposition that ends a real window. It assumes that by-products never return, so that an uphill cycle can run, that a dose of Si or B limits itself, and that just one layer of a compound film can react in a cycle, and mixes freely. It also assumes that H and a co-reactant's own species don't crowd the precursor's, though in DFT's layers they do. Many windows rest on that, so a note gives rev-vdW-DF2's value with shared crowding where it differs. Each cycle has its own list of steps, whose choice can change a carbon-bearing precursor's growth hundreds of times, and decide whether there is any. A full layer can jam, since a step's products need their whole size in it, which can give a false lack of growth. Growth can be very sensitive to those sizes: making one residue 7% smaller cut one cycle's a hundredfold, and giving fragments that differ only in H their own sizes, in place of one, moved some onsets by over 200 K, in several functionals alike. Growth counts as the film's where it's near its composition, the precursor doesn't go on depositing with its residues, and no one foreign solid stays favoured, with over one atom a nm² of its foreign elements on the face, through all the doses (in unlimited growth, the precursor's) of the last cycle, or of most of the last ones where they swing. One usually is after some dose, so a real film may be impure. Growth doesn't count as self-limited where a longer dose of the precursor, or of a co-reactant with Al or Zn, was found to raise the deposit steeply, to several layers. All four functionals put every checked deposition from a halide, a carbonyl or RuO4 too far uphill, by about half of its enthalpy's mean size, so a lack of growth, or etching, may be false even where they agree. This model missed our pass mark against published processes (70% of each outcome right, and temperatures within 50 K, better than guessing their median and 75% in order). So did an earlier version, whose cases guided its changes. It ran at its own doses, on flat faces, and is fitted to no case, but wasn't built blind to any. Growth counted, self-limited or not, at any temperature that the paper tried, unless one foreign solid stayed favoured. The figures are rev-vdW-DF2's. Its new cases are too few for a pass. Of 6 processes that grew the metal, it grew it in 3, but all of those are just old cases with one more dose. In 6 that grew an oxide or a nitride, it grew no metal, but nothing else either. For 7 precursors, its temperatures of decomposition were a mean 219 K from the published ones (42% of the absolute temperature; +162 K with its sign), or 120 K (23%; +40 K) if their carbon can become graphite, against 85 K for guessing their median. Many of the published ones are only upper bounds, and one is disputed. On the old cases, which are no test of the changes, it grew the metal in 19 of the 24 that did (RPBE in 4, and rev-vdW-DF2 in 2 if every adsorbate crowds every other), and wrongly in 3 of the 11 that didn't. It was off by 78 K (16%; +58 K) in 18 lowest reported temperatures of growth, against 47 K for guessing, and by 267 K (50%; +255 K) in 8 of decomposition, or 126 K (24%; +37 K) with graphite, against 86 K. Temperatures outside 50 to 650 °C count as those ends, and without graphite 9 of the 15 precursors didn't decompose below 650 °C. Most of the processes that grew the metal burn the ligands of Ru, Rh or Ir, and none confirms the model's growth from a chloride, or of a silicide or an aluminide. The model also missed our pass mark on published processes for Co, Cu, Ni, Pt, W and four nitrides, with no silicide or aluminide among them. They were listed beforehand, but the model was then changed after runs on closely related cycles, and a few weren't calculated. In rev-vdW-DF2 it grew the metal in 13 of 15 that did (7 if every adsorbate crowds every other, and 4 in RPBE), though two of those were only a Cu precursor's own decomposition. The count stayed at 13 until more of nitrogen's steps were added, which made it 14, but that came after these results had been seen, so the gain is no test. It grew the metal in just 2 of 12 more that had been set aside as poorer tests. It grew a conducting nitride in 2 of 10 that did, and only from 450 °C. Of 28 that gave an oxide, another nitride or nothing, it wrongly grew the conductor in 11 (4 with that crowding), and nothing in 14. With O₂ or O₃ as the only co-reactant, all 12 processes of Co, Cu, Ni and W really gave oxides, but it gave the metal in 7. It was off by a mean 122 K (23% of the absolute temperature; +89 K with its sign) in 11 lowest reported temperatures of growth, most of all on the nitrides, against 79 K for guessing their median. In 11 temperatures of decomposition, many only bounds and none on Cu or Ni, it was off by 264 K (51%; +264 K), or 135 K (26%; +84 K) with graphite, against 66 K. Those figures count as 650 °C the 2 that didn't grow below that, and the 7 that didn't decompose (1 with graphite)."], "members": [{"member": "Si2Cl6 and then H2", "note": "None up to 923 K in RPBE. With shared crowding, none. The cycles already deposit from 423 K in r²SCAN+rVV10 (solid Si3N4), and only the favouring of that solid keeps this from counting. How much of it would form wasn't calculated. At 375 °C, in most or all of the last cycles, rev-vdW-DF2 favours solid SiO2 after Ni(dmap)2, by 0.87 eV an atom; and SiO2 after Si2Cl6, by 1.23 eV an atom. The model keeps such atoms on top, for another dose to remove, so a real film may be less pure, or that solid. Any metal from the precursor by itself grows at this compound face's rates, though it would soon cover the face, so such growth may be false. The precursor's carbon has no sink in the model's main runs, so any that stays shuts the face, and limits the growth by assumption. A lack of deposition by the precursor alone, or a window's upper end, is therefore no sign that it's stable. In the other limit, if its carbon can also become graphite with no barrier, which may be too easy, the precursor alone first goes on depositing at 425 °C in rev-vdW-DF2. At 375 °C in r²SCAN+rVV10 the cycles don't settle, but swing, and their mean is given. Such swings need the model's uniform layer, and may not be real. In rev-vdW-DF2 at 375 °C a dose converts or removes nearly all of the main solid in the one layer within reach, so with a deeper reach it might go on.", "rev-vdW-DF2": 523.0, "r²SCAN+rVV10": 498.0, "optB88-vdW": 398.0}, {"member": "Si2H6", "note": "None up to 923 K in rev-vdW-DF2, r²SCAN+rVV10, optB88-vdW and RPBE. Any metal from the precursor by itself grows at this compound face's rates, though it would soon cover the face, so such growth may be false. The precursor's carbon has no sink in the model's main runs, so any that stays shuts the face, and limits the growth by assumption. A lack of deposition by the precursor alone, or a window's upper end, is therefore no sign that it's stable. In the other limit, if its carbon can also become graphite with no barrier, which may be too easy, the precursor alone first goes on depositing at 425 °C in rev-vdW-DF2. Near or below the simulated amounts of Si*, DFT's layers rebuild the face or react, so their saturation is unsure, and a real face may go on reacting."}, {"member": "Si3H8", "note": "None up to 923 K in rev-vdW-DF2, r²SCAN+rVV10, optB88-vdW and RPBE. Any metal from the precursor by itself grows at this compound face's rates, though it would soon cover the face, so such growth may be false. The precursor's carbon has no sink in the model's main runs, so any that stays shuts the face, and limits the growth by assumption. A lack of deposition by the precursor alone, or a window's upper end, is therefore no sign that it's stable. In the other limit, if its carbon can also become graphite with no barrier, which may be too easy, the precursor alone first goes on depositing at 425 °C in rev-vdW-DF2. Near or below the simulated amounts of Si*, DFT's layers rebuild the face or react, so their saturation is unsure, and a real face may go on reacting."}, {"member": "SiCl4 and then H2", "note": "None up to 923 K in RPBE. With shared crowding, none. The cycles already deposit from 423 K in optB88-vdW (solid SiO2), and only the favouring of that solid keeps this from counting. How much of it would form wasn't calculated. Any metal from the precursor by itself grows at this compound face's rates, though it would soon cover the face, so such growth may be false. The precursor's carbon has no sink in the model's main runs, so any that stays shuts the face, and limits the growth by assumption. A lack of deposition by the precursor alone, or a window's upper end, is therefore no sign that it's stable. In the other limit, if its carbon can also become graphite with no barrier, which may be too easy, the precursor alone first goes on depositing at 425 °C in rev-vdW-DF2. Such swings need the model's uniform layer, and may not be real.", "rev-vdW-DF2": 698.0, "r²SCAN+rVV10": 423.0, "optB88-vdW": 723.0}, {"member": "SiH2Cl2", "note": "None up to 923 K in rev-vdW-DF2, r²SCAN+rVV10, optB88-vdW and RPBE. Any metal from the precursor by itself grows at this compound face's rates, though it would soon cover the face, so such growth may be false. The precursor's carbon has no sink in the model's main runs, so any that stays shuts the face, and limits the growth by assumption. A lack of deposition by the precursor alone, or a window's upper end, is therefore no sign that it's stable. In the other limit, if its carbon can also become graphite with no barrier, which may be too easy, the precursor alone first goes on depositing at 425 °C in rev-vdW-DF2. At 125 °C in r²SCAN+rVV10 the cycles don't settle, but swing, and their mean is given. Such swings need the model's uniform layer, and may not be real."}, {"member": "SiH2I2", "note": "None up to 923 K in rev-vdW-DF2, r²SCAN+rVV10, optB88-vdW and RPBE. Any metal from the precursor by itself grows at this compound face's rates, though it would soon cover the face, so such growth may be false. The precursor's carbon has no sink in the model's main runs, so any that stays shuts the face, and limits the growth by assumption. A lack of deposition by the precursor alone, or a window's upper end, is therefore no sign that it's stable. In the other limit, if its carbon can also become graphite with no barrier, which may be too easy, the precursor alone first goes on depositing at 425 °C in rev-vdW-DF2. Near or below the simulated amounts of Si*, DFT's layers rebuild the face or react, so their saturation is unsure, and a real face may go on reacting."}, {"member": "SiH3CH3", "note": "None up to 923 K in rev-vdW-DF2, r²SCAN+rVV10, optB88-vdW and RPBE. Any metal from the precursor by itself grows at this compound face's rates, though it would soon cover the face, so such growth may be false. The precursor's carbon has no sink in the model's main runs, so any that stays shuts the face, and limits the growth by assumption. A lack of deposition by the precursor alone, or a window's upper end, is therefore no sign that it's stable. In the other limit, if its carbon can also become graphite with no barrier, which may be too easy, the precursor alone first goes on depositing at 425 °C in rev-vdW-DF2. Near or below the simulated amounts of Si*, DFT's layers rebuild the face or react, so their saturation is unsure, and a real face may go on reacting."}, {"member": "SiH3Cl", "note": "None up to 923 K in rev-vdW-DF2, r²SCAN+rVV10, optB88-vdW and RPBE. Any metal from the precursor by itself grows at this compound face's rates, though it would soon cover the face, so such growth may be false. The precursor's carbon has no sink in the model's main runs, so any that stays shuts the face, and limits the growth by assumption. A lack of deposition by the precursor alone, or a window's upper end, is therefore no sign that it's stable. In the other limit, if its carbon can also become graphite with no barrier, which may be too easy, the precursor alone first goes on depositing at 425 °C in rev-vdW-DF2. Near or below the simulated amounts of Si* and SiCl*, DFT's layers rebuild the face or react, so their saturation is unsure, and a real face may go on reacting."}, {"member": "SiH3N(CH3)2", "note": "None up to 923 K in rev-vdW-DF2, r²SCAN+rVV10, optB88-vdW and RPBE. Any metal from the precursor by itself grows at this compound face's rates, though it would soon cover the face, so such growth may be false. The precursor's carbon has no sink in the model's main runs, so any that stays shuts the face, and limits the growth by assumption. A lack of deposition by the precursor alone, or a window's upper end, is therefore no sign that it's stable. In the other limit, if its carbon can also become graphite with no barrier, which may be too easy, the precursor alone first goes on depositing at 425 °C in rev-vdW-DF2. Near or below the simulated amounts of Si*, DFT's layers rebuild the face or react, so their saturation is unsure, and a real face may go on reacting."}, {"member": "SiH4", "note": "None up to 923 K in rev-vdW-DF2, r²SCAN+rVV10, optB88-vdW and RPBE. Any metal from the precursor by itself grows at this compound face's rates, though it would soon cover the face, so such growth may be false. The precursor's carbon has no sink in the model's main runs, so any that stays shuts the face, and limits the growth by assumption. A lack of deposition by the precursor alone, or a window's upper end, is therefore no sign that it's stable. In the other limit, if its carbon can also become graphite with no barrier, which may be too easy, the precursor alone first goes on depositing at 425 °C in rev-vdW-DF2. Near or below the simulated amounts of Si*, DFT's layers rebuild the face or react, so their saturation is unsure, and a real face may go on reacting."}, {"member": "SiH4 and then H2", "note": "None up to 923 K in rev-vdW-DF2, r²SCAN+rVV10, optB88-vdW and RPBE. Any metal from the precursor by itself grows at this compound face's rates, though it would soon cover the face, so such growth may be false. The precursor's carbon has no sink in the model's main runs, so any that stays shuts the face, and limits the growth by assumption. A lack of deposition by the precursor alone, or a window's upper end, is therefore no sign that it's stable. In the other limit, if its carbon can also become graphite with no barrier, which may be too easy, the precursor alone first goes on depositing at 425 °C in rev-vdW-DF2. In rev-vdW-DF2 at 275 to 350 °C a dose converts or removes nearly all of the main solid in the one layer within reach, so with a deeper reach it might go on. Near or below the simulated amounts of Si*, DFT's layers rebuild the face or react, so their saturation is unsure, and a real face may go on reacting."}, {"member": "SiHCl3 and then H2", "note": "None up to 923 K in RPBE. With shared crowding, none. At 300 °C rev-vdW-DF2 favours solid C after Ni(dmap)2, by 1.12 eV an atom; and SiO2 after SiHCl3, by 1.12 eV an atom. The model keeps such atoms on top, for another dose to remove, so a real film may be less pure, or that solid. Any metal from the precursor by itself grows at this compound face's rates, though it would soon cover the face, so such growth may be false. The precursor's carbon has no sink in the model's main runs, so any that stays shuts the face, and limits the growth by assumption. A lack of deposition by the precursor alone, or a window's upper end, is therefore no sign that it's stable. In the other limit, if its carbon can also become graphite with no barrier, which may be too easy, the precursor alone first goes on depositing at 425 °C in rev-vdW-DF2. At 75 °C in r²SCAN+rVV10, where no growth is given, Ni starts to deposit within 200 more cycles, though perhaps not as the pure film. A functional was run so long at one temperature at most, so growth may start late at others too. Up to 400 °C the film is etched as NiCl2 in only some functionals (300 to 400 °C in RPBE), so that may be their error. At 300 °C that gas's vapour pressure is about 1e-2 Pa in rev-vdW-DF2, 1e-7 Pa in r²SCAN+rVV10, 1e-4 Pa in optB88-vdW and 1e8 Pa in RPBE. In rev-vdW-DF2 at 300 to 400 °C a dose converts or removes nearly all of the main solid in the one layer within reach, so with a deeper reach it might go on.", "optB88-vdW": 398.0}]}, {"quantity": "the width of the film's window of self-limited growth up to 400 °C, in K (25 for each temperature in it)", "methods_and_checks": ["Our own mean-field simulations of thermal ALD on one face of the film, every 25 °C from 50 to 650 °C, with rate constants from plane-wave DFT: rev-vdW-DF2's structures and vibrations, and each functional's single points. The model has only the film's own surface and buries free carbon only where a quantity says so, so it can miss the decomposition that ends a real window. It assumes that by-products never return, so that an uphill cycle can run, that a dose of Si or B limits itself, and that just one layer of a compound film can react in a cycle, and mixes freely. It also assumes that H and a co-reactant's own species don't crowd the precursor's, though in DFT's layers they do. Many windows rest on that, so a note gives rev-vdW-DF2's value with shared crowding where it differs. Each cycle has its own list of steps, whose choice can change a carbon-bearing precursor's growth hundreds of times, and decide whether there is any. A full layer can jam, since a step's products need their whole size in it, which can give a false lack of growth. Growth can be very sensitive to those sizes: making one residue 7% smaller cut one cycle's a hundredfold, and giving fragments that differ only in H their own sizes, in place of one, moved some onsets by over 200 K, in several functionals alike. Growth counts as the film's where it's near its composition, the precursor doesn't go on depositing with its residues, and no one foreign solid stays favoured, with over one atom a nm² of its foreign elements on the face, through all the doses (in unlimited growth, the precursor's) of the last cycle, or of most of the last ones where they swing. One usually is after some dose, so a real film may be impure. Growth doesn't count as self-limited where a longer dose of the precursor, or of a co-reactant with Al or Zn, was found to raise the deposit steeply, to several layers. All four functionals put every checked deposition from a halide, a carbonyl or RuO4 too far uphill, by about half of its enthalpy's mean size, so a lack of growth, or etching, may be false even where they agree. This model missed our pass mark against published processes (70% of each outcome right, and temperatures within 50 K, better than guessing their median and 75% in order). So did an earlier version, whose cases guided its changes. It ran at its own doses, on flat faces, and is fitted to no case, but wasn't built blind to any. Growth counted, self-limited or not, at any temperature that the paper tried, unless one foreign solid stayed favoured. The figures are rev-vdW-DF2's. Its new cases are too few for a pass. Of 6 processes that grew the metal, it grew it in 3, but all of those are just old cases with one more dose. In 6 that grew an oxide or a nitride, it grew no metal, but nothing else either. For 7 precursors, its temperatures of decomposition were a mean 219 K from the published ones (42% of the absolute temperature; +162 K with its sign), or 120 K (23%; +40 K) if their carbon can become graphite, against 85 K for guessing their median. Many of the published ones are only upper bounds, and one is disputed. On the old cases, which are no test of the changes, it grew the metal in 19 of the 24 that did (RPBE in 4, and rev-vdW-DF2 in 2 if every adsorbate crowds every other), and wrongly in 3 of the 11 that didn't. It was off by 78 K (16%; +58 K) in 18 lowest reported temperatures of growth, against 47 K for guessing, and by 267 K (50%; +255 K) in 8 of decomposition, or 126 K (24%; +37 K) with graphite, against 86 K. Temperatures outside 50 to 650 °C count as those ends, and without graphite 9 of the 15 precursors didn't decompose below 650 °C. Most of the processes that grew the metal burn the ligands of Ru, Rh or Ir, and none confirms the model's growth from a chloride, or of a silicide or an aluminide. The model also missed our pass mark on published processes for Co, Cu, Ni, Pt, W and four nitrides, with no silicide or aluminide among them. They were listed beforehand, but the model was then changed after runs on closely related cycles, and a few weren't calculated. In rev-vdW-DF2 it grew the metal in 13 of 15 that did (7 if every adsorbate crowds every other, and 4 in RPBE), though two of those were only a Cu precursor's own decomposition. The count stayed at 13 until more of nitrogen's steps were added, which made it 14, but that came after these results had been seen, so the gain is no test. It grew the metal in just 2 of 12 more that had been set aside as poorer tests. It grew a conducting nitride in 2 of 10 that did, and only from 450 °C. Of 28 that gave an oxide, another nitride or nothing, it wrongly grew the conductor in 11 (4 with that crowding), and nothing in 14. With O₂ or O₃ as the only co-reactant, all 12 processes of Co, Cu, Ni and W really gave oxides, but it gave the metal in 7. It was off by a mean 122 K (23% of the absolute temperature; +89 K with its sign) in 11 lowest reported temperatures of growth, most of all on the nitrides, against 79 K for guessing their median. In 11 temperatures of decomposition, many only bounds and none on Cu or Ni, it was off by 264 K (51%; +264 K), or 135 K (26%; +84 K) with graphite, against 66 K. Those figures count as 650 °C the 2 that didn't grow below that, and the 7 that didn't decompose (1 with graphite)."], "members": [{"member": "Si2Cl6 and then H2", "note": "With shared crowding, 0 K. At 375 °C, in most or all of the last cycles, rev-vdW-DF2 favours solid SiO2 after Ni(dmap)2, by 0.87 eV an atom; and SiO2 after Si2Cl6, by 1.23 eV an atom. The model keeps such atoms on top, for another dose to remove, so a real film may be less pure, or that solid. Any metal from the precursor by itself grows at this compound face's rates, though it would soon cover the face, so such growth may be false. The precursor's carbon has no sink in the model's main runs, so any that stays shuts the face, and limits the growth by assumption. A lack of deposition by the precursor alone, or a window's upper end, is therefore no sign that it's stable. In the other limit, if its carbon can also become graphite with no barrier, which may be too easy, the precursor alone first goes on depositing at 425 °C in rev-vdW-DF2. At 375 °C in r²SCAN+rVV10 the cycles don't settle, but swing, and their mean is given. Such swings need the model's uniform layer, and may not be real. In rev-vdW-DF2 at 375 °C a dose converts or removes nearly all of the main solid in the one layer within reach, so with a deeper reach it might go on.", "r²SCAN+rVV10": 200.0, "optB88-vdW": 50.0, "RPBE": 0.0}, {"member": "Si2H6", "note": "Any metal from the precursor by itself grows at this compound face's rates, though it would soon cover the face, so such growth may be false. The precursor's carbon has no sink in the model's main runs, so any that stays shuts the face, and limits the growth by assumption. A lack of deposition by the precursor alone, or a window's upper end, is therefore no sign that it's stable. In the other limit, if its carbon can also become graphite with no barrier, which may be too easy, the precursor alone first goes on depositing at 425 °C in rev-vdW-DF2. Near or below the simulated amounts of Si*, DFT's layers rebuild the face or react, so their saturation is unsure, and a real face may go on reacting.", "rev-vdW-DF2": 0.0, "r²SCAN+rVV10": 0.0, "optB88-vdW": 0.0, "RPBE": 0.0}, {"member": "Si3H8", "note": "Any metal from the precursor by itself grows at this compound face's rates, though it would soon cover the face, so such growth may be false. The precursor's carbon has no sink in the model's main runs, so any that stays shuts the face, and limits the growth by assumption. A lack of deposition by the precursor alone, or a window's upper end, is therefore no sign that it's stable. In the other limit, if its carbon can also become graphite with no barrier, which may be too easy, the precursor alone first goes on depositing at 425 °C in rev-vdW-DF2. Near or below the simulated amounts of Si*, DFT's layers rebuild the face or react, so their saturation is unsure, and a real face may go on reacting.", "rev-vdW-DF2": 0.0, "r²SCAN+rVV10": 0.0, "optB88-vdW": 0.0, "RPBE": 0.0}, {"member": "SiCl4 and then H2", "note": "Any metal from the precursor by itself grows at this compound face's rates, though it would soon cover the face, so such growth may be false. The precursor's carbon has no sink in the model's main runs, so any that stays shuts the face, and limits the growth by assumption. A lack of deposition by the precursor alone, or a window's upper end, is therefore no sign that it's stable. In the other limit, if its carbon can also become graphite with no barrier, which may be too easy, the precursor alone first goes on depositing at 425 °C in rev-vdW-DF2. Such swings need the model's uniform layer, and may not be real.", "rev-vdW-DF2": 0.0, "r²SCAN+rVV10": 200.0, "optB88-vdW": 0.0, "RPBE": 0.0}, {"member": "SiH2Cl2", "note": "Any metal from the precursor by itself grows at this compound face's rates, though it would soon cover the face, so such growth may be false. The precursor's carbon has no sink in the model's main runs, so any that stays shuts the face, and limits the growth by assumption. A lack of deposition by the precursor alone, or a window's upper end, is therefore no sign that it's stable. In the other limit, if its carbon can also become graphite with no barrier, which may be too easy, the precursor alone first goes on depositing at 425 °C in rev-vdW-DF2. At 125 °C in r²SCAN+rVV10 the cycles don't settle, but swing, and their mean is given. Such swings need the model's uniform layer, and may not be real.", "rev-vdW-DF2": 0.0, "r²SCAN+rVV10": 0.0, "optB88-vdW": 0.0, "RPBE": 0.0}, {"member": "SiH2I2", "note": "Any metal from the precursor by itself grows at this compound face's rates, though it would soon cover the face, so such growth may be false. The precursor's carbon has no sink in the model's main runs, so any that stays shuts the face, and limits the growth by assumption. A lack of deposition by the precursor alone, or a window's upper end, is therefore no sign that it's stable. In the other limit, if its carbon can also become graphite with no barrier, which may be too easy, the precursor alone first goes on depositing at 425 °C in rev-vdW-DF2. Near or below the simulated amounts of Si*, DFT's layers rebuild the face or react, so their saturation is unsure, and a real face may go on reacting.", "rev-vdW-DF2": 0.0, "r²SCAN+rVV10": 0.0, "optB88-vdW": 0.0, "RPBE": 0.0}, {"member": "SiH3CH3", "note": "Any metal from the precursor by itself grows at this compound face's rates, though it would soon cover the face, so such growth may be false. The precursor's carbon has no sink in the model's main runs, so any that stays shuts the face, and limits the growth by assumption. A lack of deposition by the precursor alone, or a window's upper end, is therefore no sign that it's stable. In the other limit, if its carbon can also become graphite with no barrier, which may be too easy, the precursor alone first goes on depositing at 425 °C in rev-vdW-DF2. Near or below the simulated amounts of Si*, DFT's layers rebuild the face or react, so their saturation is unsure, and a real face may go on reacting.", "rev-vdW-DF2": 0.0, "r²SCAN+rVV10": 0.0, "optB88-vdW": 0.0, "RPBE": 0.0}, {"member": "SiH3Cl", "note": "Any metal from the precursor by itself grows at this compound face's rates, though it would soon cover the face, so such growth may be false. The precursor's carbon has no sink in the model's main runs, so any that stays shuts the face, and limits the growth by assumption. A lack of deposition by the precursor alone, or a window's upper end, is therefore no sign that it's stable. In the other limit, if its carbon can also become graphite with no barrier, which may be too easy, the precursor alone first goes on depositing at 425 °C in rev-vdW-DF2. Near or below the simulated amounts of Si* and SiCl*, DFT's layers rebuild the face or react, so their saturation is unsure, and a real face may go on reacting.", "rev-vdW-DF2": 0.0, "r²SCAN+rVV10": 0.0, "optB88-vdW": 0.0, "RPBE": 0.0}, {"member": "SiH3N(CH3)2", "note": "Any metal from the precursor by itself grows at this compound face's rates, though it would soon cover the face, so such growth may be false. The precursor's carbon has no sink in the model's main runs, so any that stays shuts the face, and limits the growth by assumption. A lack of deposition by the precursor alone, or a window's upper end, is therefore no sign that it's stable. In the other limit, if its carbon can also become graphite with no barrier, which may be too easy, the precursor alone first goes on depositing at 425 °C in rev-vdW-DF2. Near or below the simulated amounts of Si*, DFT's layers rebuild the face or react, so their saturation is unsure, and a real face may go on reacting.", "rev-vdW-DF2": 0.0, "r²SCAN+rVV10": 0.0, "optB88-vdW": 0.0, "RPBE": 0.0}, {"member": "SiH4", "note": "Any metal from the precursor by itself grows at this compound face's rates, though it would soon cover the face, so such growth may be false. The precursor's carbon has no sink in the model's main runs, so any that stays shuts the face, and limits the growth by assumption. A lack of deposition by the precursor alone, or a window's upper end, is therefore no sign that it's stable. In the other limit, if its carbon can also become graphite with no barrier, which may be too easy, the precursor alone first goes on depositing at 425 °C in rev-vdW-DF2. Near or below the simulated amounts of Si*, DFT's layers rebuild the face or react, so their saturation is unsure, and a real face may go on reacting.", "rev-vdW-DF2": 0.0, "r²SCAN+rVV10": 0.0, "optB88-vdW": 0.0, "RPBE": 0.0}, {"member": "SiH4 and then H2", "note": "Any metal from the precursor by itself grows at this compound face's rates, though it would soon cover the face, so such growth may be false. The precursor's carbon has no sink in the model's main runs, so any that stays shuts the face, and limits the growth by assumption. A lack of deposition by the precursor alone, or a window's upper end, is therefore no sign that it's stable. In the other limit, if its carbon can also become graphite with no barrier, which may be too easy, the precursor alone first goes on depositing at 425 °C in rev-vdW-DF2. In rev-vdW-DF2 at 275 to 350 °C a dose converts or removes nearly all of the main solid in the one layer within reach, so with a deeper reach it might go on. Near or below the simulated amounts of Si*, DFT's layers rebuild the face or react, so their saturation is unsure, and a real face may go on reacting.", "rev-vdW-DF2": 0.0, "r²SCAN+rVV10": 0.0, "optB88-vdW": 0.0, "RPBE": 0.0}, {"member": "SiHCl3 and then H2", "note": "With shared crowding, 0 K. At 300 °C rev-vdW-DF2 favours solid C after Ni(dmap)2, by 1.12 eV an atom; and SiO2 after SiHCl3, by 1.12 eV an atom. The model keeps such atoms on top, for another dose to remove, so a real film may be less pure, or that solid. Any metal from the precursor by itself grows at this compound face's rates, though it would soon cover the face, so such growth may be false. The precursor's carbon has no sink in the model's main runs, so any that stays shuts the face, and limits the growth by assumption. A lack of deposition by the precursor alone, or a window's upper end, is therefore no sign that it's stable. In the other limit, if its carbon can also become graphite with no barrier, which may be too easy, the precursor alone first goes on depositing at 425 °C in rev-vdW-DF2. At 75 °C in r²SCAN+rVV10, where no growth is given, Ni starts to deposit within 200 more cycles, though perhaps not as the pure film. A functional was run so long at one temperature at most, so growth may start late at others too. Up to 400 °C the film is etched as NiCl2 in only some functionals (300 to 400 °C in RPBE), so that may be their error. At 300 °C that gas's vapour pressure is about 1e-2 Pa in rev-vdW-DF2, 1e-7 Pa in r²SCAN+rVV10, 1e-4 Pa in optB88-vdW and 1e8 Pa in RPBE. In rev-vdW-DF2 at 300 to 400 °C a dose converts or removes nearly all of the main solid in the one layer within reach, so with a deeper reach it might go on.", "rev-vdW-DF2": 250.0, "optB88-vdW": 275.0, "RPBE": 0.0}]}]}